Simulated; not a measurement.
{"material": "P6₃/mmc CrSb(10-10) on I4/mcm KN₃(112)", "family": "metals on semiconductors and insulators", "design": {"substrate": "KN3", "film": "CrSb", "fit": 1}, "method": "One abrupt interface between two stoichiometric slabs in vacuum, at 0 K, with the film strained to the substrate. Indices are on the axes of each space group's standard setting. Each crystal was relaxed beforehand in r²SCAN+rVV10 in VASP. The learned potential PET-MAD ranked its faces and endings, and with D3 chose the arrangement, and but for magnetic metals and some other magnets set the film's thinning and inner displacements and each slab's far face, which DFT holds as they are. r²SCAN+rVV10 in our DFT code (PAW, 480 eV, dipole correction) relaxed up to 6 Å on each side of the interface, and the same atoms of each slab alone, for up to three pairs of endings. The values are those of the pair with the highest work of separation less the cost of its two cuts, which is the potential's less what the bare slabs gain in DFT. Band edges are those of the unstrained bulk crystals in HSE06, plus any spin–orbit shift from r²SCAN in VASP, lined up by the atoms' potentials in each slab's middle, and followed to the interface along any field there.", "check_against_measurements": {"summary": "The barriers were compared with published measurements on 249 pairs, whatever face was measured and with a pair's two barriers related by its measured gap, and were 0.45 eV off for electrons and 0.53 for holes (root mean square), with the largest misses on wide gaps. Their differences between two substrates under one metal beat predicting none, though for electrons only narrowly without the gaps of over 5 eV, but those between two metals on one substrate didn't: they were 0.44 eV off against 0.38, though 70% of those measured at 0.2 eV or more had the right sign. The works were compared with those of 62 pairs, mostly from liquid drops on ceramics or glass and then raised by 28% (the median by which the solid metals' calculated surface energies exceed their liquids' measured surface tensions), and were 0.76 J/m² too high on average, most of all on nitrides, SiC and diamond, and their differences were worse than predicting none (1.04 against 0.54 J/m²). The dipole is unchecked. Where two metals' barriers were calculated to differ by 0.65 eV or more, the measured difference was typically a third of that, so a ranking of metals is the calculation's, and may not hold in real contacts. The 25 electron barriers that were calculated at 0.6 eV or less, with 1.5 eV or more for holes, were 0.5 eV too low on average. About a fifth of the library was added after this comparison: most of its magnets, ordered alloys and semimetals, every crystal of over 24 atoms, and those with Pr, Nd or a noble gas. Eleven electron barriers with those metals, seven of them Cr's, were then 0.77 eV off, or 0.43 without Cr on BN, which was 2.2 eV too low. Three more were stopped unfinished.", "properties": {"electron barrier": {"bar": "missed, with an error in a change of substrate of 0.63 eV, against a bar of 0.40 and 1.31 for predicting no change", "least_change_taken_as_resolved": "0.65 eV"}, "hole barrier": {"bar": "missed, with an error in a change of substrate of 0.80 eV, against a bar of 0.40 and 1.71 for predicting no change", "least_change_taken_as_resolved": "0.8 eV"}}, "failed": {"a barrier's change between two metals on one substrate": "an error of 0.44 eV, against a bar of 0.40 and 0.38 for predicting no change", "work of separation": "an error in a change of 1.04 J/m², against a bar of 0.45 and 0.54 for predicting no change"}}, "known_limit": "Against measurements of liquid metals on crystals with a gap, this method's works of separation did worse than predicting no change. They are those of ideal, clean faces, and can be many times the measured ones, above all on diamond, SiC and nitrides.", "warnings": ["r²SCAN often makes a magnetic metal's moments too large, as it may CrSb's.", "Nothing tests how far the two crystals would react in time, or whether this interface could be grown. Other faces, endings or oxygen contents can give very different values."], "caution": "Some of these results are doubtful; see the notes after them.", "substrate": {"formula": "KN3", "space_group": "I4/mcm", "lattice_lengths_A": [6.058, 6.058, 6.907], "face": "(112)", "cells_in_the_ending": 1, "outer_planes_before_relaxing": "N, K₂N₄ at 0.7 Å, N at 1.5 Å, N at 2.7 Å", "on_the_relaxed_bare_face": "each element's outermost atom lies at a depth of 0.0 Å for N and 0.6 Å for K", "hse06_gap_eV": 5.52, "r2scan_rvv10_gap_without_spin_orbit_coupling_eV": 4.62, "spin_orbit_coupling_included": false, "bare_ionisation_energy_eV": 5.5, "bare_electron_affinity_eV": -0.02}, "film": {"formula": "CrSb", "space_group": "P6_3/mmc", "lattice_lengths_A": [4.161, 4.161, 5.501], "face": "(10-10)", "cells_in_the_ending": 1, "outer_planes_before_relaxing": "Sb, Cr₂ at 1.2 Å, Sb at 2.4 Å", "on_the_relaxed_bare_face": "each element's outermost atom lies at a depth of 0.0 Å for Sb and 1.1 Å for Cr", "space_group_note": "The group is that without the spins. The cell was relaxed in a magnetic order of lower symmetry.", "note": "The lattice lengths are the unstrained crystal's, and the bare levels the strained film's.", "bare_work_function_eV": 4.94}, "fit": "2 cells of CrSb(10-10) on 1 of KN₃(112), with [0001] along [11-1], in 47.1 Å² and 88 atoms; the film is strained by +3.0% and +0.0% in the plane and −1.6% along its normal", "values": {"electron_barrier_eV": 2.46, "hole_barrier_eV": 3.06, "work_of_separation_J_per_m2": 0.56, "shortest_distance_across_A": 2.09, "interface_dipole_eV": 2.5}, "standard_errors": {}, "definitions": {"electron_barrier_eV": "The substrate's conduction edge less the Fermi level.", "hole_barrier_eV": "The Fermi level less the substrate's valence edge.", "work_of_separation_J_per_m2": "The energy to part the interface into two relaxed slabs, with the film still strained.", "shortest_distance_across_A": "The shortest distance between an atom of the substrate and one of the film.", "interface_dipole_eV": "How far joining raises the film's levels against the substrate's, from where a common vacuum level puts them."}, "search": ["the learned potential PET-MAD, with D3's dispersion, relaxed 32 placings, and has a work of separation of 0.82 J/m² for this one", "KN₃ ends, before relaxing and in one cell of its face, in N, K₂N₄ at 0.7 Å, N at 1.5 Å, N at 2.7 Å", "CrSb ends, before relaxing and in one cell of its face, in Sb, Cr₂ at 1.2 Å, Sb at 2.4 Å", "the potential has no spin, and was given V in place of Cr", "in the search, magnetic CrSb kept its bulk's structure throughout"], "other_endings": [], "bonding": "shortest distance across 2.09 Å (Cr–N, the film's atom first); contacts within 1.17 times their covalent radii and 0.7 Å of both atoms' shortest: Cr–N 4.2 per nm² at 2.09 Å, Sb–K 8.5 per nm² at 3.41–3.80 Å", "magnetism": ["bulk CrSb is antiferromagnetic, with 3.4 µB on Cr, which came lowest from 6 collinear starts in VASP's r²SCAN before it was relaxed, by 107 meV for each magnetic atom; longer and non-collinear orders weren't tried, and the real crystal's may differ", "in our DFT code's spheres, which differ from VASP's, its magnetic atoms nearest the interface have 2.7 to 3.4 µB on Cr, against 3.4 µB on Cr at the bare face; inside the slab they have 3.2 µB on Cr", "CrSb's cells are counted as magnetic ones, and its slab's moments needn't cancel", "with spins started as in the bulk, the joined cell has 0.0 µB, and its parts 0.0"], "moments_of_the_structures_atoms_bohr_magnetons": [-0.0, -0.0, -0.0, -0.0, -0.0, 0.0, -0.0, 0.0, -0.0, -0.0, -0.0, 0.0, 0.0, -0.0, 0.0, 0.0, -0.0, -0.0, -0.0, 0.0, -0.0, -0.0, 0.0, 0.0, -0.0, -0.0, 0.0, 0.0, -0.0, -0.0, -0.0, 0.0, -0.0, -0.0, 0.0, 0.0, 0.0, 0.0, 0.0, 0.0, -0.0, 0.0, -0.0, -0.0, 0.0, 0.0, -0.0, 0.0, 0.0, 0.0, -0.0, -0.0, 0.0, -0.0, -0.0, -0.0, -0.0, 3.44, -3.44, -0.0, 0.0, 3.22, -3.22, -0.0, 0.0, 3.25, -3.24, -0.0, 0.0, 3.4, -3.4, -0.0, 0.0, 3.44, -3.44, -0.0, -0.0, 3.23, -3.23, 0.0, -0.0, 3.23, -3.24, 0.0, -0.0, 2.68, -2.69, 0.0], "structure": {"cell_A": [[5.503, 0.0, 0.0], [0.0, 8.568, 0.0], [0.0, 0.0, 46.08]], "symbols": "N K K N N N N N N K K N N N N N N K K N N N N N N K K N N N N N N K K N N N N N N K K N N N N N N K K N N N N N Sb Cr Cr Sb Sb Cr Cr Sb Sb Cr Cr Sb Sb Cr Cr Sb Sb Cr Cr Sb Sb Cr Cr Sb Sb Cr Cr Sb Sb Cr Cr Sb", "substrate_atoms": 56, "positions_from_the_learned_potential_A": [[0.66, 6.43, 6.77], [2.35, 8.49, 7.33], [2.35, 4.36, 7.33], [5.17, 6.43, 7.38], [5.14, 2.14, 7.37], [5.13, 0.97, 7.37], [5.14, 3.32, 7.36], [4.17, 6.43, 8.01], [2.66, 2.14, 9.16], [4.56, 4.3, 10.01], [4.55, 8.56, 10.01], [1.78, 2.14, 9.95], [1.81, 6.42, 10.02], [1.81, 5.25, 10.02], [1.8, 7.6, 10.01], [0.9, 2.14, 10.73], [4.92, 6.43, 11.97], [1.25, -0.0, 12.72], [1.25, 4.28, 12.72], [4.0, 6.43, 12.72], [4.0, 2.14, 12.72], [4.0, 0.96, 12.72], [4.0, 3.32, 12.72], [3.08, 6.43, 13.46], [1.59, 2.14, 14.66], [3.42, 4.28, 15.41], [3.42, -0.0, 15.41], [0.67, 2.14, 15.41], [0.67, 6.43, 15.41], [0.67, 5.24, 15.41], [0.67, 7.61, 15.41], [5.25, 2.14, 16.15], [3.76, 6.43, 17.35], [0.08, -0.0, 18.09], [0.08, 4.28, 18.09], [2.84, 6.43, 18.09], [2.84, 2.14, 18.09], [2.84, 0.96, 18.09], [2.84, 3.32, 18.09], [1.92, 6.43, 18.84], [0.46, 2.13, 20.02], [2.26, 4.21, 20.83], [2.31, 0.05, 20.72], [5.06, 2.15, 20.78], [5.01, 6.43, 20.85], [5.0, 5.26, 20.85], [5.02, 7.61, 20.87], [4.16, 2.15, 21.53], [2.08, 5.67, 23.8], [4.79, 0.18, 23.52], [4.73, 4.25, 23.46], [2.04, 5.23, 24.87], [1.85, 1.71, 23.39], [2.06, 0.55, 23.48], [1.63, 2.85, 23.28], [2.02, 4.74, 25.97], [2.02, 0.3, 39.31], [0.65, 2.44, 38.13], [3.4, 2.44, 38.13], [4.77, 4.59, 36.95], [2.02, 2.44, 35.77], [0.65, 4.59, 34.59], [3.4, 4.59, 34.59], [4.77, 2.44, 33.41], [2.02, 0.3, 32.22], [0.65, 2.44, 31.04], [3.4, 2.44, 31.04], [4.77, 4.59, 29.86], [2.02, 2.44, 28.68], [0.65, 0.3, 27.5], [3.4, 0.3, 27.5], [4.77, 2.44, 26.32], [2.02, 4.59, 39.31], [0.65, 6.73, 38.13], [3.4, 6.73, 38.13], [4.77, 0.3, 36.95], [2.02, 6.73, 35.77], [0.65, 0.3, 34.59], [3.4, 0.3, 34.59], [4.77, 6.73, 33.41], [2.02, 4.59, 32.22], [0.65, 6.73, 31.04], [3.4, 6.73, 31.04], [4.77, 0.3, 29.86], [2.02, 6.73, 28.68], [0.65, 4.59, 27.5], [3.4, 4.59, 27.5], [4.77, 6.73, 26.32]], "relaxed_positions_A": [[0.66, 6.43, 6.77], [2.35, 8.49, 7.33], [2.35, 4.36, 7.33], [5.17, 6.43, 7.38], [5.14, 2.14, 7.37], [5.13, 0.97, 7.37], [5.14, 3.32, 7.36], [4.17, 6.43, 8.01], [2.66, 2.14, 9.16], [4.56, 4.3, 10.01], [4.55, 8.56, 10.01], [1.78, 2.14, 9.95], [1.81, 6.42, 10.02], [1.81, 5.25, 10.02], [1.8, 7.6, 10.01], [0.9, 2.14, 10.73], [4.92, 6.43, 11.97], [1.25, 0.0, 12.72], [1.25, 4.28, 12.72], [4.0, 6.43, 12.72], [4.0, 2.14, 12.72], [4.0, 0.96, 12.72], [4.0, 3.32, 12.72], [3.08, 6.43, 13.46], [1.59, 2.14, 14.66], [3.42, 4.28, 15.41], [3.42, 0.0, 15.41], [0.67, 2.14, 15.41], [0.67, 6.43, 15.41], [0.67, 5.24, 15.41], [0.67, 7.61, 15.41], [5.25, 2.14, 16.15], [3.76, 6.43, 17.35], [0.08, 0.0, 18.09], [0.08, 4.28, 18.09], [2.84, 6.43, 18.09], [2.84, 2.14, 18.09], [2.84, 0.96, 18.09], [2.84, 3.32, 18.09], [1.92, 6.43, 18.84], [0.45, 2.13, 19.96], [2.24, 4.23, 20.86], [2.3, 0.04, 20.73], [5.05, 2.14, 20.71], [4.98, 6.44, 20.82], [4.96, 5.26, 20.81], [5.0, 7.61, 20.83], [4.15, 2.16, 21.47], [2.06, 5.72, 23.7], [4.75, 0.17, 23.57], [4.7, 4.25, 23.5], [2.02, 5.24, 24.75], [1.8, 1.72, 23.26], [2.02, 0.57, 23.39], [1.56, 2.86, 23.15], [1.99, 4.7, 25.82], [1.99, 0.3, 39.29], [0.62, 2.45, 38.11], [3.37, 2.45, 38.11], [4.74, 4.59, 36.93], [1.99, 2.45, 35.75], [0.62, 4.59, 34.57], [3.37, 4.59, 34.57], [4.74, 2.45, 33.39], [1.99, 0.3, 32.2], [0.62, 2.46, 31.01], [3.36, 2.46, 31.01], [4.74, 4.59, 29.81], [2.0, 2.46, 28.57], [0.61, 0.3, 27.53], [3.37, 0.29, 27.53], [4.73, 2.39, 26.36], [1.99, 4.59, 39.29], [0.62, 6.73, 38.11], [3.37, 6.73, 38.11], [4.74, 0.3, 36.93], [1.99, 6.73, 35.75], [0.62, 0.3, 34.57], [3.37, 0.3, 34.57], [4.74, 6.73, 33.39], [1.99, 4.59, 32.2], [0.62, 6.72, 31.02], [3.36, 6.72, 31.02], [4.74, 0.3, 29.92], [1.98, 6.72, 28.61], [0.62, 4.6, 27.39], [3.36, 4.61, 27.4], [4.75, 6.76, 26.35]], "largest_force_eV_per_A": 0.246}, "notes_on_the_results": {"warnings": ["The joined cell has rearranged, moving an atom of N in KN₃ by 2.7 Å, and another search could end elsewhere."]}, "run_times": ["structure search with the learned potential PET-MAD and D3 (88 atoms): 433 s on 16 vCPUs (AMD EPYC).", "r²SCAN+rVV10 potentials and edges of a bulk crystal in our DFT code (8 atoms): 4 s on 16 vCPUs (AMD EPYC).", "HSE06 band edges of a bulk crystal in our DFT code (8 atoms): 11 s on 16 vCPUs (AMD EPYC).", "r²SCAN+rVV10 relaxation of a slab in our DFT code, 3 runs (32 to 88 atoms): 52 to 1,039 s each on 16 vCPUs (AMD EPYC, Intel Xeon).", "r²SCAN+rVV10 single point of a slab in our DFT code, 3 runs (32 to 88 atoms): 27 to 299 s each on 16 vCPUs (AMD EPYC)."]}